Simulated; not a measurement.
{"formula": "Ba2Y2Ge4O13", "space_group": "C2/c", "property": "effective masses", "method": {"name": "r²SCAN without spin–orbit coupling or phonons, as the bare bands' conductivity masses, averaged over each edge's carriers at 300 K", "program": "The DFT code and BoltzTraP2 26.3.1", "known_error": "We have no test on bands as narrow as its holes', whose masses depend strongly on the functional, and whose real carriers often hop as small polarons, while in our tests the electrons' masses of 12 semiconductors were 8% off HSE06's."}, "notes": ["A carrier's mass is the harmonic mean over directions.", "The distance to the next band is the least at one k-point, among the states within 0.1 eV of the edge.", "A density-of-states mass gives the effective density of states at 300 K, and can lie under the conductivity mass where a band isn't parabolic.", "Values are capped at 50 mₑ. A heavier mass is only rough, and the interpolation's noise can make it far too light.", "The remaining notes are on the crystal's structure and ground state.", "The gap in r²SCAN is typically 20 to 30% too narrow, by our tests."], "values": {"electron_mass_mₑ": 0.45, "electron_masses_by_direction_mₑ": {"at 16° from the normal to the ab plane": 0.47, "across that direction": 0.44}, "electron_density_of_states_mass_mₑ": 0.44, "effective_density_of_conduction_states_at_300_K_per_cm3": 7.3e+18, "conduction_bottom_at": "Γ", "distance_to_the_next_conduction_band_eV": 0.41, "hole_mass_mₑ": 13, "hole_masses_by_direction_mₑ": {"along b": 7.9, "at 7° from a": 12, "at 7° from the normal to the ab plane": "over 50"}, "hole_density_of_states_mass_mₑ": 11, "effective_density_of_valence_states_at_300_K_per_cm3": 9.3e+20, "valence_top_at": "Γ", "distance_to_the_next_valence_band_eV": 0.0}, "structure": {"cell": {"a": 12.972, "b": 5.357, "c": 17.991, "beta": 105.04}, "sites": [["Ba", "8f", 0.1566, 0.0043, 0.3327], ["Y", "8f", 0.1127, 0.0099, 0.0858], ["Ge", "8f", 0.0656, 0.4572, 0.6822], ["Ge", "8f", 0.1226, 0.4688, 0.4638], ["O", "4e", 0, 0.6643, 0.25], ["O", "8f", 0.0203, 0.3313, 0.9045], ["O", "8f", 0.0673, 0.1696, 0.4677], ["O", "8f", 0.0749, 0.2236, 0.1876], ["O", "8f", 0.1623, 0.3902, 0.0531], ["O", "8f", 0.1738, 0.2607, 0.6932], ["O", "8f", 0.213, 0.4435, 0.4075]], "relaxed_in": "r²SCAN", "starting_structure": "a guess, made by putting other elements into another crystal's structure, and relaxing or resizing it with learned potentials"}, "ground_state": {"method": "r²SCAN", "program": "dft", "energy_above_hull_meV_per_atom": 0, "magnetic_order": "none"}, "notes_on_the_results": {"notes": ["Holes, whose edge lies at Γ: 7.92 mₑ along b, 12.1 at 7° from a and 52 at 7° from the normal to the ab plane, with a harmonic mean of 13.2. Their density-of-states mass, with all bands and valleys, is 11.1 mₑ. At the edge's own wavevector, the next band lies 0.01 eV lower. Among the states within 0.1 eV of the edge, that vertical distance falls to zero."]}, "run_times": {"this_property": ["r²SCAN single point with band energies, 6 runs (42 atoms, 15 k-points): from 14 s (bands at 39 k-points) to 2.4 min (bands at 320 k-points) on 16 vCPUs, summing to 6.1 min.", "BoltzTraP2, band interpolation and Boltzmann transport (42 atoms, 12 bands, 348 irreducible k-points): 15 s on 4 vCPUs (AMD EPYC).", "Together these used 98 vCPU-minutes."]}}